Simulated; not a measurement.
{"reaction": "Ru(cod)(CO)2 + NH3 → RuH(NH2)(cod)(CO)2", "what": "Oxidative addition in the gas: the metal inserts into the N–H bond of NH3.", "abbreviations": {"cod": "1,5-cyclooctadiene, C8H12"}, "about": "One reaction of two uncharged molecules in the gas. The first is a precursor for atomic layer or chemical vapour deposition, a fragment of one or the product of its earlier exchanges, and the other a co-reactant, etchant, by-product or radical that it may meet. Such reactions run where doses overlap, and are only analogues of those on a surface. The reaction was listed by rule, so the same pair may react faster in another way, and its molecules may never have been made. Each is taken as a monomer, though some, such as BH3 and many of Al's, dimerise. Formulas show which atoms are joined, and no multiple bonds.", "method": {"program": "PySCF 2.15.1, in Gaussian basis sets with density fitting. Elements beyond Kr have scalar-relativistic core potentials, and lighter ones no relativity.", "search": "The learned potential OrbMol-v2 searched each molecule's shapes, conformers and spins. It sought the path from random guesses with the bonds half made, and by drawing the free molecules together, and followed each saddle down on both sides. Isomers of one complex are taken to interconvert freely.", "structures": "The lowest few forms of each molecule and the lowest path's saddles were relaxed in ωB97X-D3(BJ), in def2-TZVP with def2-SVP on C and H. So were that path's intermediates, and the reactants' complex and the deepest one where the potential binds them by over 34 kJ/mol, in one whole spin. That functional also gave the harmonic vibrations (by finite differences), the dipoles, the Mayer bond orders and the Hirshfeld charges, whose free atoms are spherical, spin-restricted Hartree–Fock ones.", "energies": "Single points on those structures in def2-TZVPD, with no counterpoise correction. ωB97M-V is the main method, and each molecule has the spin that is lowest in it. Open shells are unrestricted, and so is a singlet saddle, pair's complex or molecule with a partly filled d shell, where ωB97X-D3(BJ) finds that lower. Those states were tested for stability only in that functional, from which the others start. The d⁰ molecules of Cr, Ru and Os were tested too, unless a doubt says otherwise, but are taken as open shells only where all four functionals prefer that by 8 kJ/mol or more, since exact exchange favours it. Other singlet molecules are restricted and untested. r²SCAN has no exact exchange, and usually puts barriers too low. Spin–orbit coupling is left out, but for the levels of free O, OH and halogen atoms, which are from separate first-order PBE0 runs in our DFT code.", "thermal_terms": "Ideal gases at 1 bar, of rigid rotors with unscaled harmonic vibrations, each in one conformer. The entropy of modes under about 100 cm⁻¹ is damped by Grimme's formula. All the methods share these terms.", "rates": "Transition-state theory from the free reactants over each saddle, with Eckart's tunnelling. That is in series with their meeting, as hard spheres 5 Å across, and with the products' parting, by detailed balance with such a meeting (or for a single product, with its falling apart at kT/h). They're forward rates, in the limit of high pressure, with any complex in a steady state. An error of 10 kJ/mol changes one eightfold at 300 °C. The shared entropies' error can be tenfold too, and isn't in the spread."}, "known_errors": ["Against measurements on small molecules, ωB97M-V missed three of our five marks. Its reaction enthalpies are off by 7 kJ/mol on average (8%) in 27 cases with no transition metal, which passed, and by 20 (24%) in 14 with one, which missed. Its 16 rates of abstraction are off threefold on average, which passed. Its 12 other rates are off twentyfold, and their changes between like cases by 106%, which missed. The worst are its only two of transition metals: Ti(NMe2)4 with NH3 is ten million times too slow, for no known reason, and Fe(CO)4 with H2, which changes spin, 20,000 times too fast. Its 20 activation energies are off by 7 kJ/mol (42%), which missed. In that order CCSD(T), which lacks that Ti case, is off by 6%, 16%, elevenfold, eightfold and 21%. Four more cases have no calculated rate. Nearly all the rates are of silanes and germanes, and none is of Mo, W, Ru, Rh or Ir, nor of an exchange between centres, a silylation, an addition to an oxo or a transfer of O.", "In 47 random cases with a rate, most of them small, a separate search from other random starts gave one over ten times higher in 1 (2%), by 300,000 times, and over ten times lower in 2.", "DFT refines only the potential's lowest saddle for a stage, unless that fails. "], "molecules": {"Ru(cod)(CO)2": {"spin": "singlet", "charges_e": ["Ru +0.24"], "dipole_D": 3.51, "symmetry_number": 1}, "NH3": {"spin": "singlet", "reacting_bonds": ["N–H 1.01 Å, order 1.00"], "charges_e": ["N -0.33"], "dipole_D": 1.7, "symmetry_number": 3}, "RuH(NH2)(cod)(CO)2": {"spin": "singlet", "reacting_bonds": ["Ru–N 2.09 Å, order 0.91", "Ru–H 1.62 Å, order 0.78"], "charges_e": ["Ru +0.33"], "dipole_D": 3.72, "symmetry_number": 1}}, "the_parted_bond_in_the_product": "N–H 2.50 Å, order 0.00", "reaction_enthalpy_at_298_K_kJ_mol": {"ωB97M-V": -10.5, "PW6B95-D3(BJ)": 13.8, "PBE0-D3(BJ)": 10.3, "r²SCAN-D4": 6.0, "range": "24.3 kJ/mol, 239% of their mean size", "signs": "differ"}, "of_which_zero_point_kJ_mol": 5.6, "reaction_entropy_at_298_K_J_mol_K": -161.8, "ωB97M-V_reaction_free_energy_at_1_bar_kJ_mol": {"100 °C": 49.8, "200 °C": 65.7, "300 °C": 81.4, "400 °C": 96.9}, "paths": [{"whole_spin": "singlet", "tries": 264, "path": "The lowest found. A lower one may exist.", "stages": [{"saddle_between": "the reactants' complex and the product, by descents on the potential, whose saddle is like this one", "imaginary_mode_cm-1": "1363i", "enthalpy_over_the_free_reactants_at_298_K_kJ_mol": {"ωB97M-V": 72.1, "PW6B95-D3(BJ)": 92.6, "PBE0-D3(BJ)": 80.9, "r²SCAN-D4": 79.4, "range": "20.5 kJ/mol, 25% of their mean size", "signs": "agree"}, "of_which_zero_point_kJ_mol": -2.2, "entropy_at_298_K_J_mol_K": -161.6, "parting": ["N–H 1.49 Å, order 0.20"], "forming": ["Ru–N 2.15 Å, order 0.65", "Ru–H 1.63 Å, order 0.60"], "charge_on_the_first_reactants_atoms_e": 0.14, "structure_Å": "Ru 0.00 0.00 0.00; C -0.64 0.78 1.98; H -1.70 0.54 2.11; C -0.33 1.88 1.16; H -1.19 2.39 0.71; C 0.93 2.71 1.34; H 0.69 3.77 1.13; H 1.24 2.69 2.40; C 2.07 2.25 0.43; H 3.05 2.55 0.84; H 1.97 2.76 -0.55; C 2.05 0.76 0.16; H 2.64 0.48 -0.72; C 1.88 -0.25 1.13; H 2.34 -1.22 0.90; C 1.73 0.05 2.62; H 2.17 -0.78 3.20; H 2.34 0.94 2.87; C 0.27 0.25 3.07; H 0.23 0.92 3.95; H -0.14 -0.71 3.41; C -0.46 -1.78 0.74; O -0.77 -2.80 1.14; C 0.57 -0.56 -1.71; O 0.93 -0.89 -2.75; N -1.94 0.48 -0.79; H -2.61 0.43 -0.04; H -2.21 -0.17 -1.52; H -0.64 1.21 -0.88"}], "lowest_complexes_found": [{"what": "the reactants' complex", "enthalpy_over_the_free_reactants_at_298_K_kJ_mol": {"ωB97M-V": -78.0, "PW6B95-D3(BJ)": -58.7, "PBE0-D3(BJ)": -69.4, "r²SCAN-D4": -64.5, "range": "19.3 kJ/mol, 29% of their mean size", "signs": "agree"}, "entropy_at_298_K_J_mol_K": -155.6, "parting": ["N–H 1.02 Å, order 0.97"], "forming": ["Ru–N 2.17 Å, order 0.43", "Ru–H 2.68 Å, order 0.00"], "charge_on_the_first_reactants_atoms_e": -0.25}]}], "rates": {"°C": [100, 200, 300, 400], "log10_rate_constant_cm3_per_molecule_and_s": {"ωB97M-V": [-24.3, -22.2, -20.8, -19.7], "PW6B95-D3(BJ)": [-27.2, -24.5, -22.7, -21.3], "PBE0-D3(BJ)": [-25.6, -23.2, -21.6, -20.4], "r²SCAN-D4": [-25.3, -23.0, -21.5, -20.3], "range": [2.9, 2.3, 1.9, 1.6]}, "ωB97M-V_log10_chance_per_collision": [-15.1, -13.0, -11.6, -10.6], "ωB97M-V_limited_at_300_°C_by": "a saddle", "ωB97M-V_tunnelling_factor_at_the_highest_saddle": [4.1, 2.3, 1.7, 1.5]}, "doubts": ["A single product has to lose its energy in collisions, so at a reactor's low pressure the rate can be far lower, or the product may fall apart in another way."], "run_times": ["search over shapes, conformers and spins, with the learned potential OrbMol-v2, 2 runs (25 to 29 atoms): 94 to 242 s each on 16 vCPUs (AMD EPYC, Intel Xeon).", "ωB97X-D3(BJ) relaxations and vibrations, and single points in four functionals, in PySCF, 2 runs (25 to 29 atoms): 3,634 to 8,183 s each on 16 vCPUs (AMD EPYC).", "search over shapes, conformers and spins, with the learned potential OrbMol-v2 (4 atoms): 12 s on 4 vCPUs (AMD EPYC).", "ωB97X-D3(BJ) relaxations and vibrations, and single points in four functionals, in PySCF (4 atoms): 16 s on 4 vCPUs (AMD EPYC).", "search for a reaction's path, with the learned potential OrbMol-v2, 3 runs (29 atoms): 803 to 1,344 s each on 16 vCPUs (AMD EPYC, Intel Xeon).", "ωB97X-D3(BJ) saddle search and vibrations, and single points in four functionals, in PySCF (29 atoms): 3,262 s on 16 vCPUs (AMD EPYC).", "ωB97X-D3(BJ) relaxation of a complex, its vibrations, and single points in four functionals, in PySCF (29 atoms): 3,575 s on 16 vCPUs (AMD EPYC)."]}